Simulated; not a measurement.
{"formula": "RaAu2O4", "space_group": "I4_1/a", "property": "effective masses", "method": {"name": "r²SCAN without spin–orbit coupling or phonons, as the bare bands' conductivity masses, averaged over each edge's carriers at 300 K", "program": "The DFT code and BoltzTraP2 26.3.1"}, "notes": ["A carrier's mass is the harmonic mean over directions.", "The distance to the next band is the least at one k-point, among the states within 0.1 eV of the edge.", "Spin–orbit coupling on its heavy atoms can change the masses markedly.", "Coordinates of k are in the reciprocal axes of the conventional cell.", "The remaining notes are on the crystal's structure and ground state.", "Nearly all the compounds of Ra from which the hull is built are copies of like elements' compounds, so a missing competing phase is likelier than usual.", "In our tests on compounds of Rh, Ir, Pd, Pt or Au with oxygen or a halogen, the gap in r²SCAN was typically 30 to 50% narrower than HSE06's, which may itself be too wide."], "caution": "Some of these results are doubtful; see the notes after them.", "values": {"electron_mass_mₑ": 8.2, "electron_masses_by_direction_mₑ": {"in the ab plane": 15, "along c": 4.4}, "electron_density_of_states_mass_mₑ": 9.7, "effective_density_of_conduction_states_at_300_K_per_cm3": 7.6e+20, "conduction_bottom_at": "near k = (0, 0, 0.53)", "distance_to_the_next_conduction_band_eV": 0.12, "hole_mass_mₑ": 4.3, "hole_masses_by_direction_mₑ": {"in the ab plane": 4.6, "along c": 3.8}, "hole_density_of_states_mass_mₑ": 8.9, "effective_density_of_valence_states_at_300_K_per_cm3": 6.7e+20, "valence_top_at": "Γ", "distance_to_the_next_valence_band_eV": 0.0}, "structure": {"origin_choice": 2, "cell": {"a": 6.613, "c": 10.279}, "sites": [["Ra", "4a", 0, 0.25, 0.125], ["Au", "8d", 0, 0, 0.5], ["O", "16f", 0.1495, 0.008, 0.3304]], "relaxed_in": "r²SCAN", "starting_structure": "a guess, made by putting other elements into another crystal's structure, with its cell estimated from like compounds, by learned potentials and a fit to DFT's volumes"}, "ground_state": {"method": "r²SCAN", "program": "dft", "energy_above_hull_meV_per_atom": 0, "magnetic_order": "none"}, "notes_on_the_results": {"notes": ["Two bands meet at the valence top, to within 5 meV."], "on_the_method": {"known_error": "We have no test on bands as narrow as its electrons' and holes', whose masses depend strongly on the functional, and whose real carriers often hop as small polarons."}}, "run_times": {"this_property": ["r²SCAN single point with band energies, 2 runs (14 atoms, 4×4×4 k-mesh): 37 s (bands at 39 k-points) and 45 s (bands at 60 k-points) on 4 vCPUs (Intel Xeon).", "r²SCAN single point with band energies, 4 runs (14 atoms, 4×4×4 k-mesh): from 25 s (bands at 257 k-points) to 42 s (bands at 320 k-points) on 16 vCPUs (Intel Xeon), summing to 2.0 min.", "BoltzTraP2, band interpolation and Boltzmann transport (14 atoms, 6 bands, 593 irreducible k-points): 29 s on 4 vCPUs (AMD EPYC).", "Together these used 40 vCPU-minutes."]}}